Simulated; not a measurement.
{"formula": "Y2Mo3O12", "space_group": "C2/c", "property": "band gap", "method": {"name": "HSE06, without phonons or spin–orbit coupling, but for the values that name the coupling", "program": "dft"}, "notes": ["HSE06's band edges were sought on its k-mesh, at points where the ground state's bands lie at or near their edges, and where its own levels pointed to a narrower gap. So a place that symmetry doesn't fix is usually taken from those bands, and is only rough.", "Coordinates of k are in the reciprocal axes of the conventional cell."], "values": {"band_gap_eV": 4.63, "gap_type": "indirect", "valence_top_at": "near k = (0.74, 0, −0.23)", "conduction_bottom_at": "Γ", "least_direct_gap_eV": 4.68, "least_direct_gap_at": "Γ", "band_gap_with_spin_orbit_eV": 4.63}, "measured": ["Measured on Y2Mo3O12 (phase not stated): optical gap 4.1 eV (undoped, sol-gel sample, absorbs water, optical absorption)."], "structure": {"cell": {"a": 7.497, "b": 11.298, "c": 11.361, "beta": 109.1}, "sites": [["Y", "8f", 0.1667, 0.1229, 0.0907], ["Mo", "4e", 0, 0.8707, 0.25], ["Mo", "8f", 0.1487, 0.3886, 0.5598], ["O", "8f", 0.0523, 0.4622, 0.9144], ["O", "8f", 0.0526, 0.2823, 0.4462], ["O", "8f", 0.1282, 0.2079, 0.8907], ["O", "8f", 0.1368, 0.0454, 0.4569], ["O", "8f", 0.17, 0.04, 0.7199], ["O", "8f", 0.2363, 0.3139, 0.704]], "relaxed_in": "r²SCAN", "starting_structure": "a guess, made by putting other elements into another crystal's structure, and relaxing or resizing it with learned potentials"}, "ground_state": {"method": "r²SCAN", "program": "dft", "energy_above_hull_meV_per_atom": 0, "band_gap_eV": 3.58, "magnetic_order": "none"}, "notes_on_the_results": {"notes": ["Spin–orbit coupling doesn't change the gap in r²SCAN on this structure, and so is taken not to change HSE06's."], "on_the_method": {"known_error": "In our tests on 35 oxides of early transition metals to which it gave over 4 eV, HSE06's gap was always wider than the measured one, mostly an edge of absorption, by 1.0 eV on average."}}, "run_times": {"this_property": ["HSE06 single point with band energies (34 atoms, 12 k-points, bands at 5 k-points): 32 s on 16 vCPUs (AMD EPYC).", "r²SCAN+SOC single point with band energies (34 atoms, 24 k-points, with a search for the band edges over many further k-points): 36 s on 16 vCPUs (AMD EPYC).", "Together these used 18 vCPU-minutes.", "Of these, the runs added for a study of the band edges with spin–orbit coupling (methods run: r²SCAN+SOC) used 9.6 vCPU-minutes.", "A calculation may also rest on runs that weren't added for it."]}}